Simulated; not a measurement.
{"subject": "Segregation of F to the Σ9 (114)[1-10] symmetric tilt boundary of Rh (fcc)", "series": ["Guests at the Σ9 (114)[1-10] symmetric tilt boundary of Rh (fcc), in which the guest changes", "F at the grain boundaries of Rh (fcc), in which the boundary changes", "F at the Σ9 (114)[1-10] symmetric tilt boundary of fcc metals, in which the host changes"], "method": "Plane-wave PAW r²SCAN, at a cutoff of 570 eV, with no spin–orbit coupling, zero-point energy or entropy. The periodic cell has 216 sites and one guest for every 1.23 nm² of the boundary, 10.7 Å from its images. Its size is fixed, and its second boundary, whose atoms are held, is 12.3 Å away. The learned potential PET-MAD proposed forms at the boundary from 64 starts. r²SCAN relaxed 7 of those forms, mostly the likeliest to be lowest. The perfect crystal, in a cell of 108 sites, was searched likewise. The starts had the guest both on sites and in holes, and an atom that it replaces goes to the perfect crystal. A guest beside a vacancy wasn't tried, and a large one may lie lower there. Relaxations ran to 0.015 eV/Å, looser than the program's default, on 4 k-points with a Gaussian smearing of 0.25 eV. Each energy is a single point on 20 k-points, at a smearing of 0.15 eV, with a search for lower electronic states, extrapolated to no smearing. In those the program solves a few k-points and interpolates to the rest, which isn't its default, and the search's trials take a coarser mesh. The other cells' meshes are about as dense. The other methods are such single points on r²SCAN's lowest structures, scaled to their own volume of Rh: PBEsol (510 eV, lengths × 0.9943) and RPBE (510 eV, lengths × 1.0142). Neighbours are an element's atoms up to 1.25 times as far as its nearest. A segregation energy is a form's energy less that of the guest's lowest form in the perfect crystal, so a negative one means that the boundary binds it. Whether the guest would dissolve or precipitate isn't tested.", "known_errors": "In our tests on 14 cases in metals, twice the area moved the lowest segregation energy by 0.04 eV on average (6% of the mean size, and at most 0.20 eV), and the change in the work of separation by 0.05 eV on average (5% of the mean size, and at most 0.39 eV). Harder searches on other potentials found a form over 0.05 eV lower, in the bulk or at the boundary, in none of 40 random cases, and on the faces in 1 of 40.", "lab_check": "This sort missed its lab check, of segregation energies in metals. Differences between guests' enthalpies in one metal were off by 0.43 eV, or 139% of their measured size. The median of three of our higher-energy boundaries stood for a polycrystal. Ours is the lowest site's energy at 0 K, while a measurement is made hot, and averages over many sites.", "clean_boundary": {"method": "r²SCAN", "crystal": "fcc", "sigma": 9, "disorientation_deg": 38.94, "energy_J_m2": 1.258, "excess_volume_A": 0.16, "work_of_separation_J_m2": 4.35, "roomiest_hole_radius_A": 2.01, "roomiest_hole_radius_in_the_bulk_A": 1.9, "repeat_in_coincidence_cells": 1, "found_by": "A search of 1,774 trials on interatomic potentials, ranked by the learned PET-MAD, varied the grains' slide, the boundary's number of atoms and its repeat, at the crystal's composition. r²SCAN relaxed the lowest candidates, and this is the lowest of those that ended soundly, or the simplest that ties with it. Another form lies within 3% of its energy."}, "in_the_perfect_crystal": [{"form": "in place of Rh", "r²SCAN": {"site_without_the_guest": {"neighbours": "12 Rh at a mean 2.69 Å", "Voronoi_volume_A3": 13.7}, "guest_off_that_site_A": 0.56, "guest_to_neighbours_A": {"Rh": [2.29, 2.31, 2.31, 2.75, 2.75, 2.76, 2.76, 2.77, 2.77]}, "guest_Voronoi_volume_A3": 13.7, "largest_move_of_the_host_A": 0.06, "guest_Bader_charge_e": -0.68}}, {"form": "interstitial", "r²SCAN": {"nearest_site_of_the_clean_cell_A": 1.64, "guest_to_neighbours_A": {"Rh": [1.99, 1.99, 1.99, 1.99]}, "guest_Voronoi_volume_A3": 11.0, "largest_move_of_the_host_A": 0.34, "guest_Bader_charge_e": -0.65, "above_the_lowest_eV": 1.42}}], "at_the_boundary": [{"form": "in place of Rh, 0.7 Å from the plane", "such_places_per_nm2": 6.53, "r²SCAN": {"site_without_the_guest": {"neighbours": "11 Rh at a mean 2.67 Å", "Voronoi_volume_A3": 13.9}, "guest_off_that_site_A": 0.51, "guest_to_neighbours_A": {"Rh": [2.15, 2.19, 2.62, 2.62]}, "guest_Voronoi_volume_A3": 13.9, "largest_move_of_the_host_A": 0.07, "guest_Bader_charge_e": -0.68, "segregation_energy_eV": -0.87}}, {"form": "in place of Rh, 1.9 Å from the plane (the roomiest site)", "such_places_per_nm2": 6.53, "r²SCAN": {"site_without_the_guest": {"neighbours": "13 Rh at a mean 2.81 Å", "Voronoi_volume_A3": 15.2}, "guest_off_that_site_A": 0.79, "guest_to_neighbours_A": {"Rh": [2.15, 2.38, 2.55]}, "guest_Voronoi_volume_A3": 15.5, "largest_move_of_the_host_A": 0.16, "guest_Bader_charge_e": -0.69, "segregation_energy_eV": -0.72}}, {"form": "in place of Rh, on the plane", "such_places_per_nm2": 6.53, "r²SCAN": {"site_without_the_guest": {"neighbours": "12 Rh at a mean 2.71 Å", "Voronoi_volume_A3": 14.0}, "guest_off_that_site_A": 0.49, "guest_to_neighbours_A": {"Rh": [2.18, 2.18]}, "guest_Voronoi_volume_A3": 14.2, "largest_move_of_the_host_A": 0.15, "guest_Bader_charge_e": -0.68, "segregation_energy_eV": -0.7}}, {"form": "in place of Rh, 1.1 Å from the plane", "such_places_per_nm2": 6.53, "r²SCAN": {"site_without_the_guest": {"neighbours": "12 Rh at a mean 2.72 Å", "Voronoi_volume_A3": 14.1}, "guest_off_that_site_A": 0.45, "guest_to_neighbours_A": {"Rh": [2.23, 2.34, 2.34, 2.75, 2.76]}, "guest_Voronoi_volume_A3": 14.2, "largest_move_of_the_host_A": 0.12, "guest_Bader_charge_e": -0.69, "segregation_energy_eV": -0.67}}, {"form": "in place of Rh, 2.2 Å from the plane", "such_places_per_nm2": 6.53, "r²SCAN": {"site_without_the_guest": {"neighbours": "11 Rh at a mean 2.65 Å", "Voronoi_volume_A3": 13.7}, "guest_off_that_site_A": 0.55, "guest_to_neighbours_A": {"Rh": [2.16, 2.18, 2.63, 2.63]}, "guest_Voronoi_volume_A3": 13.8, "largest_move_of_the_host_A": 0.14, "guest_Bader_charge_e": -0.68, "segregation_energy_eV": -0.66}}, {"form": "in place of Rh, 3.2 Å from the plane (the tightest site)", "such_places_per_nm2": 6.53, "r²SCAN": {"site_without_the_guest": {"neighbours": "11 Rh at a mean 2.64 Å", "Voronoi_volume_A3": 13.6}, "guest_off_that_site_A": 0.54, "guest_to_neighbours_A": {"Rh": [2.15, 2.22, 2.55, 2.56]}, "guest_Voronoi_volume_A3": 13.8, "largest_move_of_the_host_A": 0.06, "guest_Bader_charge_e": -0.68, "segregation_energy_eV": -0.66}}], "lowest_form": {"segregation_energy_eV": {"r²SCAN": -0.87, "PBEsol": -0.88, "RPBE": -0.77}, "agreement": "The methods agree on the sign. In r²SCAN, PBEsol and RPBE the boundary binds the guest. They span 0.11 eV, or 12% of the largest."}, "cohesion": {"method": "The cell is parted at the weakest cut that was found for the clean boundary (others may be as weak) by 13 Å of vacuum, with a dipole correction, and relaxed. The change in the work of separation is the guest's energy on the faces less that in its lowest form at the boundary (Rice and Wang's measure), so a positive one strengthens it and a negative one embrittles it. This is ideal brittle parting, with no plasticity, and it matters only as far as the guest gathers there. r²SCAN relaxed 5 of the potential's forms on the faces.", "lab_check": "This sort passed its lab check, of the sign of a guest's effect on cohesion in metals. Most of those measurements are loose, and the size of the change is unchecked.", "doubts": ["Some of these results are doubtful; see the notes after them."], "with_the_guest_in_its_lowest_form_on_or_just_under_either_face": {"form": "added, 1.6 Å beyond the outermost plane of a face", "r²SCAN": {"guest_to_neighbours_A": {"Rh": [2.09, 2.09]}, "largest_move_of_the_host_A": 0.06, "guest_Bader_charge_e": -0.64, "change_in_work_function_eV": 0.37, "segregation_energy_eV": -4.3}, "change_in_work_of_separation_eV_per_guest": {"r²SCAN": -3.43, "PBEsol": -3.7, "RPBE": -3.45}, "at_this_coverage": {"r²SCAN": {"J_m2": -0.45, "percent_of_the_clean_work": -10.3}}, "agreement": "The methods agree on the sign. In r²SCAN, PBEsol and RPBE it lowers the work of separation of the boundary. They span 0.27 eV, or 7% of the largest."}, "with_the_guest_left_where_that_cut_finds_it": {"form": "0.4 Å beyond the outermost plane of a face, with one Rh site left empty 2.2 Å away", "r²SCAN": {"site_without_the_guest": {"neighbours": "7 Rh at a mean 2.66 Å"}, "guest_off_that_site_A": 2.16, "guest_to_neighbours_A": {"Rh": [2.1, 2.1]}, "largest_move_of_the_host_A": 0.11, "guest_Bader_charge_e": -0.64, "change_in_work_function_eV": 0.1, "segregation_energy_eV": -3.82}, "change_in_work_of_separation_eV_per_guest": {"r²SCAN": -2.95, "PBEsol": -3.13, "RPBE": -2.97}, "at_this_coverage": {"r²SCAN": {"J_m2": -0.39, "percent_of_the_clean_work": -8.9}}, "agreement": "The methods agree on the sign. In r²SCAN, PBEsol and RPBE it lowers the work of this parting, which isn't the easiest. They span 0.18 eV, or 6% of the largest."}, "notes_on_the_results": {"doubts": ["In r²SCAN, on the faces, the cell without the guest is magnetic, which may be an artefact.", "So its faces are metastable, and the value of a guest that disturbs them is unsure by up to about 0.5 eV."]}}, "structure": {"about": "The lowest form at the boundary, relaxed in r²SCAN, in Å, from the guest outwards. The boundary is normal to z.", "cell": [[10.75, 0.0, 0.0], [5.375, 11.402, 0.0], [0.0, 0.0, 24.504]], "atoms": "F 0.00 0.00 0.00; Rh 0.00 -0.64 -2.05; Rh 0.00 1.89 -1.11; Rh -1.36 1.88 1.22; Rh 1.36 1.88 1.22; Rh -2.73 -0.23 0.46; Rh 2.73 -0.23 0.46; Rh -1.36 -2.34 -0.62; Rh 1.37 -2.34 -0.61; Rh -1.31 -1.52 2.16; Rh 1.32 -1.52 2.16; Rh 0.00 0.64 3.34; Rh -2.68 1.83 -1.10; Rh 2.68 1.83 -1.10; Rh -2.68 -0.61 -2.07; Rh 2.69 -0.61 -2.07; Rh -1.34 1.29 -3.31; Rh 1.35 1.29 -3.31; Rh 0.00 -3.76 1.06; Rh 0.00 4.14 0.06; Rh 0.00 -3.22 -2.71; Rh -2.69 0.64 3.33; Rh 2.69 0.64 3.33; Rh 0.00 3.38 2.84; Rh -1.34 -1.32 -4.20; Rh 1.34 -1.32 -4.20; Rh -4.03 1.92 1.19; Rh 4.04 1.92 1.19; Rh -1.34 3.83 -2.26; Rh 1.34 3.83 -2.26; Rh -4.03 -2.33 -0.61; Rh 4.04 -2.33 -0.61; Rh -2.68 -3.78 1.06; Rh 2.69 -3.78 1.06; Rh 0.00 -1.84 4.46; Rh -4.03 -1.58 2.20; Rh 4.03 -1.58 2.20; Rh -2.68 4.13 0.04; Rh 2.69 4.14 0.04; Rh -2.69 -3.22 -2.73; Rh 2.69 -3.22 -2.73; Rh -2.68 3.39 2.83; Rh 2.68 3.39 2.83; Rh -1.34 -3.84 3.35; Rh 1.34 -3.84 3.35; Rh -1.34 -5.08 -1.10; Rh 1.35 -5.08 -1.10; Rh -4.03 1.29 -3.31; Rh 4.03 1.29 -3.31; Rh -5.37 -0.23 0.46; Rh 0.00 0.58 -5.50; Rh -2.68 -1.85 4.48; Rh 2.69 -1.85 4.48; Rh 0.00 3.23 -4.51; Rh -1.34 2.50 4.96; Rh 1.35 2.50 4.96; Rh 5.38 1.84 -1.12; Rh -5.37 -0.61 -2.08; Rh -1.34 5.48 1.78; Rh 1.35 5.48 1.78; Rh -1.34 0.04 5.77; Rh 1.35 0.04 5.77; Rh -4.03 -1.32 -4.21; Rh 4.03 -1.32 -4.21; Rh 4.03 3.84 -2.25; Rh -2.68 0.58 -5.50; Rh 2.69 0.58 -5.50; Rh -2.69 3.23 -4.51; Rh 2.69 3.23 -4.51; Rh 5.38 0.64 3.34; Rh -1.34 -3.79 -5.01; Rh 1.34 -3.79 -5.01; Rh -4.03 -3.86 3.36; Rh -4.03 -5.07 -1.11; Rh -5.37 -3.79 1.06; Rh 0.00 -5.67 -3.53; Rh 0.00 -1.92 -6.48; Rh 5.38 4.12 0.04; Rh -1.34 5.10 4.32; Rh 1.35 5.10 4.32; Rh -5.37 -3.21 -2.73; Rh -4.03 2.50 4.96; Rh 4.03 2.50 4.96; Rh 5.38 3.39 2.84; Rh -4.03 0.04 5.76; Rh 4.03 0.04 5.76; Rh 4.03 5.49 1.77; Rh 0.00 -4.39 5.55; Rh -2.69 -5.67 -3.53; Rh 2.69 -5.67 -3.53; Rh -5.37 -1.85 4.49; Rh -2.68 -1.92 -6.48; Rh 2.69 -1.92 -6.48; Rh -1.34 2.52 -6.69; Rh 1.35 2.52 -6.69; Rh -1.34 -2.46 6.74; Rh 1.34 -2.46 6.74; Rh -4.03 -3.79 -5.01; Rh 0.00 1.91 7.24; Rh -2.68 -4.40 5.56; Rh 2.69 -4.40 5.56; Rh 5.38 0.58 -5.50; Rh 5.38 3.23 -4.51; Rh 0.00 4.38 6.44; Rh 4.03 5.11 4.30; Rh -1.34 5.14 -5.81; Rh 1.35 5.14 -5.81; Rh -1.34 -0.02 -7.76; Rh 1.35 -0.02 -7.76; Rh -2.69 1.91 7.24; Rh 2.69 1.91 7.24; Rh 6.72 3.84 -2.25; Rh 0.00 -0.56 8.04; Rh -4.03 2.52 -6.69; Rh 4.03 2.52 -6.69; Rh -4.02 -2.45 6.73; Rh 4.03 -2.45 6.73; Rh -2.69 4.39 6.44; Rh 2.69 4.39 6.44; Rh -6.72 -3.86 3.36; Rh -6.71 -5.07 -1.11; Rh -2.69 -0.56 8.04; Rh 2.69 -0.56 8.04; Rh 0.00 -4.38 -7.29; Rh -5.37 -5.67 -3.53; Rh -5.37 -1.92 -6.48; Rh 4.03 5.14 -5.80; Rh -4.03 -0.02 -7.76; Rh 4.03 -0.02 -7.76; Rh 6.72 5.49 1.77; Rh -5.37 -4.40 5.56; Rh -2.68 -4.37 -7.29; Rh 2.69 -4.37 -7.29; Rh 0.00 4.42 -7.94; Rh 0.00 1.98 -8.90; Rh -6.72 -3.79 -5.01; Rh 5.38 1.92 7.24; Rh -1.34 -2.52 -8.91; Rh 1.34 -2.52 -8.91; Rh -1.34 -5.11 7.74; Rh 1.34 -5.11 7.74; Rh 5.38 4.39 6.44; Rh 0.00 -3.17 8.92; Rh -2.68 4.42 -7.94; Rh 2.69 4.42 -7.94; Rh 6.72 5.11 4.30; Rh -2.69 1.98 -8.90; Rh 2.69 1.98 -8.89; Rh -1.34 3.79 8.72; Rh 1.35 3.79 8.72; Rh -5.37 -0.56 8.04; Rh -1.34 1.33 9.52; Rh 1.35 1.33 9.52; Rh -2.69 -3.17 8.92; Rh 2.69 -3.17 8.92; Rh -5.37 -4.37 -7.29; Rh 0.00 -0.31 -10.06; Rh -4.03 -2.52 -8.91; Rh 4.03 -2.52 -8.91; Rh -4.03 -5.12 7.74; Rh 6.72 5.14 -5.80; Rh 4.03 3.79 8.72; Rh -1.34 -1.28 10.17; Rh 1.35 -1.28 10.17; Rh -2.69 -0.31 -10.06; Rh 2.69 -0.31 -10.06; Rh -4.03 1.33 9.52; Rh 4.03 1.33 9.52; Rh 5.38 4.42 -7.94; Rh 5.38 1.98 -8.89; Rh -1.34 -5.27 -9.41; Rh 1.35 -5.27 -9.41; Rh -5.37 -3.17 8.92; Rh -4.03 -1.28 10.17; Rh 4.03 -1.28 10.17; Rh 0.00 4.04 -10.48; Rh -5.37 -0.31 -10.06; Rh -1.34 1.90 -11.20; Rh 1.35 1.90 -11.20; Rh -6.72 -5.12 7.74; Rh 0.00 5.68 9.99; Rh -4.03 -5.27 -9.41; Rh -2.69 4.04 -10.48; Rh 2.69 4.04 -10.48; Rh 0.00 3.19 11.14; Rh 6.72 3.79 8.72; Rh 0.00 0.44 11.64; Rh 0.00 -3.80 -11.07; Rh -2.69 5.68 9.99; Rh 2.69 5.68 9.99; Rh -1.34 -3.72 11.13; Rh 1.35 -3.72 11.13; Rh -2.69 3.18 11.14; Rh 2.69 3.18 11.14; Rh -2.69 0.44 11.64; Rh 2.69 0.44 11.64; Rh -1.34 -1.66 -11.79; Rh 1.35 -1.66 -11.79; Rh -2.69 -3.80 -11.07; Rh 2.69 -3.80 -11.07; Rh -4.03 1.90 -11.20; Rh 4.03 1.90 -11.20; Rh -4.03 -3.72 11.13; Rh 5.38 4.04 -10.48; Rh -4.03 -1.66 -11.79; Rh 4.03 -1.66 -11.79; Rh 5.38 5.68 9.99; Rh -6.72 -5.27 -9.41; Rh 5.38 3.18 11.14; Rh 5.38 0.44 11.64; Rh -5.37 -3.80 -11.07; Rh -1.34 5.39 -12.22; Rh 1.35 5.39 -12.22; Rh -6.72 -3.72 11.13; Rh 4.03 5.39 -12.22; Rh 6.72 5.39 -12.22"}, "run_times": ["relaxations with the learned potential PET-MAD, which propose the guest's sites, 3 runs (108 to 216 atoms): 100 to 937 s each on 16 vCPUs (AMD EPYC).", "r²SCAN relaxation, 3 runs (108 to 109 atoms): 225 to 236 s each on 8 vCPUs (AMD EPYC, Intel Xeon).", "r²SCAN single point, with a search for lower electronic states, in the DFT code, 2 runs (108 to 109 atoms): 41 to 44 s each on one H100.", "r²SCAN single point, with a search for lower electronic states, in the DFT code, 12 runs (108 to 217 atoms): 43 to 474 s each on one H200.", "PBEsol stresses of the perfect crystal, for its lattice, in the DFT code (1 atoms): 6 s on 16 vCPUs (AMD EPYC).", "PBEsol single point, with a search for lower electronic states, in the DFT code, 7 runs (108 to 217 atoms): 21 to 85 s each on one H200.", "RPBE stresses of the perfect crystal, for its lattice, in the DFT code (1 atoms): 5 s on 16 vCPUs (AMD EPYC).", "RPBE single point, with a search for lower electronic states, in the DFT code (108 atoms): 32 s on one H100.", "RPBE single point, with a search for lower electronic states, in the DFT code, 6 runs (108 to 217 atoms): 23 to 88 s each on one H200.", "r²SCAN relaxation, 16 runs (216 to 217 atoms): 15 to 100 s each on one H200."]}